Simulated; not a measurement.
{"formula": "SrSnV2O8", "space_group": "C2/c", "property": "phonon spectrum", "method": {"name": "harmonic phonons by finite displacements in r²SCAN", "program": "The DFT code for the forces and phonopy 4.13 for the interpolation, with our own scripts for the force constants and sums", "known_error": "In our tests of r²SCAN on insulators without moments, the highest optical frequency at Γ, without any longitudinal shift, was typically 1.3% from the measured one (91 crystals) and the entropy at 298 K 1.2% (62), with nine in ten within about 6 and 4%, but one soft polar mode was 30% too low."}, "notes": ["The force constants are from frozen waves at 6 distinct wavevectors, on a superlattice that is at least 11 Å across.", "The LO–TO splitting is from Born charges and ε∞ found by perturbation theory with r²SCAN.", "The optical frequencies at Γ are without the shift of the longitudinal modes.", "The sums over the modes are given whether or not the crystal survives to each temperature, and leave out anharmonicity and thermal expansion.", "An instability between the calculated wavevectors could be missed, as could a weak one to a uniform strain.", "The Debye temperature is that of a Debye spectrum with the same mean frequency, and can lie far from the usual one, which rests on the sound waves.", "The dispersion's lines are in the reciprocal axes of the conventional cell, and run from Γ up to the wave that doubles the primitive cell. A point with * is interpolated, which is least sure for the lowest branches, and can make a real mode imaginary. At ζ = 0 the longitudinal modes have their shift for that direction.", "Wavevectors q are in the reciprocal axes of the conventional cell.", "The values leave out spin–orbit coupling.", "The remaining notes are on the crystal's structure and ground state.", "In our tests on thirteen oxides of pentavalent V, the gap in r²SCAN was from 13% narrower than the measured one to 30% wider, and more often wider."], "values": {"has_imaginary_modes": false, "highest_frequency_cm-1": 1000, "optical_frequencies_at_gamma_cm-1": [61, 76, 78, 83, 99, 102, 111, 124, 132, 136, 140, 142, 150, 158, 160, 165, 165, 181, 193, 203, 206, 207, 219, 220, 225, 240, 253, 253, 259, 269, 310, 311, 319, 324, 329, 335, 350, 358, 368, 368, 385, 391, 404, 405, 422, 428, 434, 462, 469, 470, 485, 493, 502, 702, 712, 732, 743, 771, 793, 830, 852, 886, 904, 928, 933, 935, 941, 968, 981], "highest_longitudinal_frequency_at_gamma_cm-1": 1000, "frequencies_at_zone_boundary_cm-1": {"q = (1, 0, 0)": [43, 54, 63, 68, 69, 76, 85, 102, 103, 113, 118, 118, 123, 133, 142, 157, 159, 165, 172, 174, 181, 189, 197, 199, 213, 220, 222, 235, 236, 237, 267, 273, 278, 300, 304, 308, 326, 330, 349, 362, 362, 364, 370, 383, 389, 402, 412, 412, 426, 430, 459, 472, 474, 494, 499, 509, 702, 714, 733, 743, 768, 796, 839, 844, 907, 912, 927, 940, 949, 975, 980, 987], "q = (0, 0, 1/2)": [47, 47, 53, 53, 82, 82, 95, 95, 101, 101, 124, 124, 131, 131, 148, 148, 158, 158, 165, 165, 191, 191, 199, 199, 215, 215, 225, 225, 237, 237, 268, 268, 300, 300, 311, 311, 321, 321, 350, 350, 371, 371, 374, 374, 394, 394, 416, 416, 435, 435, 460, 460, 486, 486, 495, 495, 708, 708, 738, 738, 803, 803, 853, 853, 895, 895, 931, 931, 951, 951, 988, 988], "q = (1, 0, 1/2)": [54, 54, 66, 66, 70, 70, 84, 84, 98, 98, 120, 120, 144, 144, 155, 155, 158, 158, 176, 176, 180, 180, 202, 202, 217, 217, 229, 229, 244, 244, 257, 257, 299, 299, 304, 304, 320, 320, 355, 355, 365, 365, 378, 378, 390, 390, 411, 411, 435, 435, 463, 463, 485, 485, 500, 500, 708, 708, 739, 739, 812, 812, 828, 828, 915, 915, 923, 923, 961, 961, 987, 987], "q = (1/2, 1/2, 1/2)": [56, 64, 72, 78, 82, 96, 96, 101, 111, 117, 120, 132, 133, 140, 142, 151, 154, 168, 178, 188, 190, 198, 210, 213, 226, 228, 237, 237, 258, 260, 263, 272, 277, 279, 306, 308, 310, 312, 337, 338, 346, 352, 371, 378, 389, 394, 411, 425, 438, 441, 462, 469, 480, 489, 493, 501, 740, 741, 770, 774, 794, 805, 835, 847, 902, 914, 926, 936, 942, 957, 963, 969], "q = (1/2, 1/2, 0)": [59, 66, 75, 84, 86, 87, 97, 103, 116, 119, 121, 125, 127, 138, 143, 151, 162, 163, 175, 181, 195, 200, 207, 214, 220, 228, 233, 242, 255, 265, 267, 274, 293, 294, 295, 298, 312, 315, 337, 339, 350, 351, 363, 365, 389, 391, 411, 411, 452, 455, 462, 468, 476, 484, 490, 499, 750, 750, 770, 771, 790, 797, 843, 847, 906, 916, 932, 937, 944, 952, 959, 964]}, "dispersion_cm-1": {"(ζ, 0, 0)": {"ζ = 0": [0, 0, 0, 61, 76, 78, 84, 99, 102, 111, 124, 132, 136, 142, 150, 152, 158, 160, 165, 169, 181, 201, 203, 206, 207, 219, 224, 226, 240, 253, 253, 259, 269, 310, 311, 319, 324, 329, 342, 350, 361, 368, 368, 385, 391, 404, 411, 422, 428, 434, 462, 469, 472, 485, 502, 507, 702, 712, 732, 744, 771, 794, 830, 852, 904, 928, 933, 935, 940, 968, 981, 985], "ζ = 1/2*": [25, 38, 54, 62, 72, 78, 90, 92, 93, 112, 123, 127, 131, 140, 142, 159, 161, 163, 165, 171, 182, 196, 200, 201, 208, 223, 223, 230, 239, 239, 263, 266, 273, 306, 308, 313, 325, 330, 346, 354, 363, 366, 369, 384, 390, 407, 412, 413, 427, 432, 460, 471, 473, 489, 501, 508, 702, 713, 732, 743, 770, 795, 833, 850, 904, 921, 928, 940, 945, 972, 983, 984], "ζ = 1": [43, 54, 63, 68, 69, 76, 85, 102, 103, 113, 118, 118, 123, 133, 142, 157, 159, 165, 172, 174, 181, 189, 197, 199, 213, 220, 222, 235, 236, 237, 267, 273, 278, 300, 304, 308, 326, 330, 349, 362, 362, 364, 370, 383, 389, 402, 412, 412, 426, 430, 459, 472, 474, 494, 499, 509, 702, 714, 733, 743, 768, 796, 839, 844, 907, 912, 927, 940, 949, 975, 980, 987]}, "(0, ζ, 0)": {"ζ = 0": [0, 0, 0, 61, 76, 78, 83, 102, 104, 111, 124, 132, 136, 140, 142, 150, 158, 162, 165, 165, 181, 193, 203, 207, 216, 219, 220, 225, 240, 253, 259, 269, 299, 310, 314, 319, 324, 333, 335, 350, 358, 368, 373, 385, 391, 404, 405, 422, 428, 434, 462, 470, 470, 485, 493, 502, 702, 712, 743, 771, 793, 830, 852, 883, 886, 910, 928, 933, 941, 944, 968, 981], "ζ = 1/2*": [61, 66, 76, 79, 81, 86, 100, 110, 113, 118, 119, 123, 133, 135, 149, 149, 160, 165, 177, 178, 196, 198, 208, 214, 222, 225, 236, 238, 256, 265, 270, 272, 292, 295, 295, 298, 312, 315, 334, 341, 349, 353, 363, 365, 386, 396, 404, 417, 452, 455, 462, 468, 474, 485, 490, 499, 750, 751, 770, 771, 787, 802, 831, 863, 898, 919, 934, 934, 948, 950, 958, 965], "ζ = 1": [43, 54, 63, 68, 69, 76, 85, 102, 103, 113, 118, 118, 123, 133, 142, 157, 159, 165, 172, 174, 181, 189, 197, 199, 213, 220, 222, 235, 236, 237, 267, 273, 278, 300, 304, 308, 326, 330, 349, 362, 362, 364, 370, 383, 389, 402, 412, 412, 426, 430, 459, 472, 474, 494, 499, 509, 702, 714, 733, 743, 768, 796, 839, 844, 907, 912, 927, 940, 949, 975, 980, 987]}, "(0, 0, ζ)": {"ζ = 0": [0, 0, 0, 61, 76, 78, 92, 99, 102, 111, 124, 132, 136, 140, 142, 150, 158, 160, 165, 166, 181, 194, 203, 206, 207, 219, 221, 240, 253, 253, 253, 263, 269, 310, 311, 319, 325, 329, 340, 350, 361, 368, 368, 385, 391, 404, 411, 422, 428, 434, 462, 469, 473, 485, 502, 502, 702, 712, 732, 743, 771, 830, 848, 852, 894, 904, 928, 933, 935, 968, 981, 990], "ζ = 1/4*": [22, 33, 53, 58, 73, 81, 85, 91, 99, 118, 122, 131, 134, 136, 143, 151, 155, 158, 162, 170, 185, 192, 201, 202, 212, 218, 219, 236, 237, 249, 262, 266, 279, 310, 314, 314, 321, 327, 343, 353, 363, 367, 372, 382, 392, 401, 413, 419, 431, 435, 459, 466, 478, 487, 499, 499, 704, 711, 734, 742, 781, 823, 850, 854, 894, 899, 929, 934, 939, 963, 983, 990], "ζ = 1/2": [47, 47, 53, 53, 82, 82, 95, 95, 101, 101, 124, 124, 131, 131, 148, 148, 158, 158, 165, 165, 191, 191, 199, 199, 215, 215, 225, 225, 237, 237, 268, 268, 300, 300, 311, 311, 321, 321, 350, 350, 371, 371, 374, 374, 394, 394, 416, 416, 435, 435, 460, 460, 486, 486, 495, 495, 708, 708, 738, 738, 803, 803, 853, 853, 895, 895, 931, 931, 951, 951, 988, 988]}}, "density_of_states": {"bin_width_cm-1": 50, "percent_of_modes": [1, 10, 10, 10, 9, 7, 8, 8, 5, 8, 1, 0, 0, 0, 4, 3, 3, 1, 6, 4]}, "mean_frequency_cm-1": 391, "mean_frequency_by_element_cm-1": {"Sr": 115, "Sn": 203, "V": 424, "O": 441}, "debye_temperature_of_the_mean_frequency_K": 751, "widest_gap_cm-1": 193, "branch_groups": [{"branches": 56, "range_cm-1": [0, 509], "kinetic_energy_percent": {"O": 64, "V": 15, "Sn": 11, "Sr": 11}}, {"branches": 16, "range_cm-1": [702, 1000], "kinetic_energy_percent": {"O": 77, "V": 23}}], "zero_point_energy_meV_per_atom": 72.8, "vibrational_free_energy_meV_per_atom": {"50 K": 73, "100 K": 71, "200 K": 60, "298 K": 43, "600 K": -45, "1000 K": -217}, "vibrational_entropy_J_per_K_mol_atoms": {"50 K": 1.7, "100 K": 5.7, "200 K": 13.8, "298 K": 20.4, "600 K": 34.9, "1000 K": 46.8}, "isochoric_heat_capacity_J_per_K_mol_atoms": {"50 K": 3.5, "100 K": 8.4, "200 K": 14.8, "298 K": 18.3, "600 K": 22.6, "1000 K": 24.0}, "isochoric_specific_heat_at_298_K_J_per_g_K": 0.503, "mean_on_site_force_constant_N_per_m": {"Sr": 86, "Sn": 414, "V": 815, "O": 255}, "rms_displacement_along_one_axis_at_298_K_Å": {"Sr": 0.107, "Sn": 0.076, "V": 0.08, "O": 0.107}, "rms_displacement_along_one_axis_at_0_K_Å": {"Sr": 0.045, "Sn": 0.033, "V": 0.039, "O": 0.062}, "rms_displacement_by_axis_at_298_K_Å": {"Sr": {"a": 0.101, "b": 0.107, "c": 0.127}, "Sn": {"a": 0.076, "b": 0.069, "c": 0.081}, "V": {"a": 0.088, "b": 0.069, "c": 0.085}, "O": {"a": 0.109, "b": 0.103, "c": 0.113}}}, "structure": {"cell": {"a": 16.718, "b": 5.669, "c": 8.583, "beta": 118.91}, "sites": [["Sr", "4e", 0, 0.6724, 0.25], ["Sn", "4c", 0.25, 0.25, 0], ["V", "8f", 0.1404, 0.2327, 0.2611], ["O", "8f", 0.0396, 0.2804, 0.087], ["O", "8f", 0.1375, 0.0408, 0.8557], ["O", "8f", 0.1589, 0.4722, 0.4033], ["O", "8f", 0.2254, 0.2254, 0.2083]], "relaxed_in": "r²SCAN", "starting_structure": "a guess, made by putting other elements into another crystal's structure, and relaxing or resizing it with learned potentials"}, "ground_state": {"method": "r²SCAN", "program": "dft", "energy_above_hull_meV_per_atom": 0, "magnetic_order": "none"}, "notes_on_the_results": {"notes": ["The zone's boundary is listed only where a wave doubles the cell. The softest mode there has 40% of its kinetic energy on Sn, 32% on O and 27% on V, and moves the atoms mostly along c."]}, "run_times": {"this_property": ["r²SCAN single point (24 atoms, 48 k-points): 22 s on 4 vCPUs (AMD EPYC).", "r²SCAN single point, 171 runs: from 11 s (24 atoms, 48 k-points) to 36 s (48 atoms, 24 k-points) on 16 vCPUs, summing to 62 min.", "r²SCAN DFPT permittivity and Born charges with their ground state (24 atoms, 24 k-points, further k-points of its own for the field's response): 20 s on 16 vCPUs (AMD EPYC).", "phonopy, phonon spectrum and thermal properties from given force constants (24 atoms): 10 s on 4 vCPUs (AMD EPYC).", "phonopy, phonon density of states from given force constants (24 atoms): 6 s on 4 vCPUs (AMD EPYC).", "phonopy, phonon dispersion from given force constants (24 atoms): 2 s on 4 vCPUs (AMD EPYC).", "Together these used 17 vCPU-hours."]}}